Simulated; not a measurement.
{"formula": "Mg2Au9Zn3", "space_group": "C222", "property": "Bader charges", "method": {"name": "r²SCAN, with Bader's analysis of the density", "program": "our DFT code", "known_error": "In our tests on over 100 crystals, our DFT code's and VASP's mean charges of an element differed by 0.01 e in the median, and by about 0.3 e at most, in perchlorates, where our DFT code's match a calculation with all the electrons."}, "notes": ["Sites are numbered by element in the order of the structure's list, and are given only where an element's atoms differ by 0.05 e or more.", "A Bader charge is not an oxidation state: in a salt it's usually smaller, and in an alloy it also counts how the atoms share the space.", "Our own script averages the atoms' charges, and gives any maximum of the density on a bond between two like atoms of a non-metal or metalloid to those atoms.", "Electrons between the atoms, as in an electride, count as an atom's unless the density has a maximum there.", "The values leave out spin–orbit coupling."], "structure": {"cell": {"a": 5.365, "b": 9.59, "c": 9.607}, "sites": [["Mg", "4k", 0.25, 0.25, 0.2357], ["Au", "2a", 0, 0, 0], ["Au", "4k", 0.25, 0.25, 0.5265], ["Au", "4k", 0.25, 0.25, 0.9454], ["Au", "8l", 0.2478, 0.4602, 0.739], ["Zn", "2b", 0, 0.5, 0], ["Zn", "2c", 0.5, 0, 0.5], ["Zn", "2d", 0, 0, 0.5]], "relaxed_in": "r²SCAN", "starting_structure": "a guess, made by putting other elements into another crystal's structure, and relaxing or resizing it with learned potentials"}, "values": {"mean_charges_e": {"Mg": 1.64, "Au": -0.57, "Zn": 0.62}, "charges_of_unlike_sites_e": {"Au1": -0.24, "Au2": -0.62, "Au3": -0.61, "Au4": -0.61, "Zn1": 0.65, "Zn2": 0.62, "Zn3": 0.6}, "mean_basin_volumes_Å3": {"Mg": 6.7, "Au": 22.2, "Zn": 11.4}}, "ground_state": {"method": "r²SCAN", "program": "our DFT code", "energy_above_hull_meV_per_atom": 66, "magnetic_order": "none"}, "run_times": {"this_property": ["Our DFT code, r²SCAN single point with Bader charges (14 atoms, 405 k-points): 31 s on 16 vCPUs (Intel Xeon)."]}}